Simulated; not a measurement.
{"formula": "Zr2W3Si4", "space_group": "Pnma", "property": "orbital make-up of the electronic states", "method": {"name": "r²SCAN, with Löwdin's projections of the states", "program": "our DFT code", "known_error": "In our tests on 61 crystals, our DFT code and VASP agreed within 0.05 eV on a centre and 1 point on a share nine times in ten, but another choice of orbitals often changes a share by 10 to 60% of itself, and typically moves a centre by 0.1 eV, or by 0.3 for an early metal's d and 0.7 for a metal's p."}, "notes": ["Our DFT code projects the states on free atoms' orbitals, made orthogonal by Löwdin's method, and our own script averages over energy, so counts and shares are approximate.", "A shell's centre is the mean energy of the middle 80% of its filled states, over all its element's atoms, and its marks are the means around their 10% and 90% points. Its count includes its share of the bonds, so a formally empty shell has one too.", "Energies are from the Fermi level, and states are counted down to −17 eV. A shell may have gaps between its marks, so its centre is a mean and needn't be a level. Weight in a distant band can pull a mark far out, and the centre too.", "Densities of states are of both spins, and are converged to about 5%, except beside narrow peaks and in dips. Those at the Fermi level are averaged over about 0.1 eV, so beside a steep edge they take in its tail.", "The rest of the states lies in shells that aren't named, such as most elements' outer s, or in no orbital, as between the atoms. Most metals' empty p shells aren't projected on, so their neighbours' counts and shares take in part of that weight.", "These states are calculated without spin–orbit coupling, which would split W 5d."], "caution": "The crystal's structure or ground state is in some doubt; see the notes after the results.", "values": {"filled_shells": {"Zr 4d": {"electrons_per_atom": 3.2, "centre_eV": -3.12, "lower_mark_eV": -7.3, "upper_mark_eV": -0.7}, "W 5d": {"electrons_per_atom": 5.3, "centre_eV": -3.24, "lower_mark_eV": -6.9, "upper_mark_eV": -0.8}, "Si 3p": {"electrons_per_atom": 2.8, "centre_eV": -4.48, "lower_mark_eV": -7.7, "upper_mark_eV": -2.3}}, "states_at_the_fermi_level_per_eV_per_atom": 0.47, "mean_states_per_eV_per_atom_in_ranges_from_the_fermi_level": {"−1.5 to 0 eV": 0.36, "−0.3 to 0 eV": 0.43, "0 to 0.3 eV": 0.51, "0 to 1.5 eV": 0.62}, "shares_at_the_fermi_level_percent": {"W 5d": 53, "Zr 4d": 29, "Si 3p": 10, "the rest": 7}, "states_at_the_fermi_level_per_eV_per_atom_of_its_element": {"Zr 4d": 0.62, "W 5d": 0.75, "Si 3p": 0.11}}, "structure": {"cell": {"a": 6.596, "b": 12.582, "c": 6.755}, "sites": [["Zr", "8d", 0.0058, 0.093, 0.1697], ["W", "4c", 0.1657, 0.25, 0.4914], ["W", "8d", 0.1686, 0.6241, 0.3357], ["Si", "4c", 0.034, 0.25, 0.8791], ["Si", "4c", 0.2988, 0.25, 0.1386], ["Si", "8d", 0.1656, 0.043, 0.5416]], "relaxed_in": "r²SCAN", "starting_structure": "a guess, made by putting other elements into another crystal's structure, and relaxing or resizing it with learned potentials"}, "ground_state": {"method": "r²SCAN", "program": "our DFT code", "energy_above_hull_meV_per_atom": 0, "magnetic_order": "none"}, "notes_on_the_results": {"notes": ["Within 1.5 eV of the Fermi level the density of states, per eV and atom and averaged over about 0.1 eV, is highest (0.80) at +1.25 eV. Within 1.5 eV of the Fermi level it is lowest (0.27) at −1.25 eV.", "The remaining notes are on the crystal's structure and ground state.", "Learned potentials relaxed some other structures of this formula and put them higher, and DFT didn't calculate them, so one may still be lower."]}, "run_times": {"this_property": ["Our DFT code, r²SCAN single point with density of states (36 atoms, 108 k-points, 600-point k-mesh for the density of states): 8.8 min on 16 vCPUs (Intel Xeon)."]}}